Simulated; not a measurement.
{"reaction": "Ta((CH3)3CN)(N(CH3)2)3 + Al(CH3)2Cl → Ta((CH3)3CN)(N(CH3)2)2Cl + Al(N(CH3)2)(CH3)2", "what": "Exchange of ligands in the gas: N(CH3)2 on Ta changes places with Cl on the Al of Al(CH3)2Cl.", "abbreviations": {"(CH3)3CN": "tert-butylimido, bound by N"}, "about": "One reaction of two uncharged molecules in the gas. The first is a precursor for atomic layer or chemical vapour deposition, a fragment of one or the product of its earlier exchanges, and the other a co-reactant, etchant, by-product or radical that it may meet. Such reactions run where doses overlap, and are only analogues of those on a surface. The reaction was listed by rule, so the same pair may react faster in another way, and its molecules may never have been made. Each is taken as a monomer, though some, such as BH3 and many of Al's, dimerise. Formulas show which atoms are joined, and no multiple bonds.", "method": {"program": "PySCF 2.15.1, in Gaussian basis sets with density fitting. Elements beyond Kr have scalar-relativistic core potentials, and lighter ones no relativity.", "search": "The learned potential OrbMol-v2 searched each molecule's shapes, conformers and spins. It sought the path from random guesses with the bonds half made, and by drawing the free molecules together, and followed each saddle down on both sides. Isomers of one complex are taken to interconvert freely.", "structures": "The lowest few forms of each molecule and the lowest path's saddles were relaxed in ωB97X-D3(BJ), in def2-TZVP with def2-SVP on C and H. So were that path's intermediates, and the reactants' complex and the deepest one where the potential binds them by over 34 kJ/mol, in one whole spin. That functional also gave the harmonic vibrations (by finite differences), the dipoles, the Mayer bond orders and the Hirshfeld charges, whose free atoms are spherical, spin-restricted Hartree–Fock ones.", "energies": "Single points on those structures in def2-TZVPD, with no counterpoise correction. ωB97M-V is the main method, and each molecule has the spin that is lowest in it. Open shells are unrestricted, and so is a singlet saddle, pair's complex or molecule with a partly filled d shell, where ωB97X-D3(BJ) finds that lower. Those states were tested for stability only in that functional, from which the others start. The d⁰ molecules of Cr, Ru and Os were tested too, unless a doubt says otherwise, but are taken as open shells only where all four functionals prefer that by 8 kJ/mol or more, since exact exchange favours it. Other singlet molecules are restricted and untested. r²SCAN has no exact exchange, and usually puts barriers too low. Spin–orbit coupling is left out, but for the levels of free O, OH and halogen atoms, which are from separate first-order PBE0 runs in our DFT code.", "thermal_terms": "Ideal gases at 1 bar, of rigid rotors with unscaled harmonic vibrations, each in one conformer. The entropy of modes under about 100 cm⁻¹ is damped by Grimme's formula. All the methods share these terms.", "rates": "Transition-state theory from the free reactants over each saddle, with Eckart's tunnelling. That is in series with their meeting, as hard spheres 5 Å across, and with the products' parting, by detailed balance with such a meeting (or for a single product, with its falling apart at kT/h). They're forward rates, in the limit of high pressure, with any complex in a steady state. An error of 10 kJ/mol changes one eightfold at 300 °C. The shared entropies' error can be tenfold too, and isn't in the spread."}, "known_errors": ["Against measurements on small molecules, ωB97M-V missed three of our five marks. Its reaction enthalpies are off by 7 kJ/mol on average (8%) in 27 cases with no transition metal, which passed, and by 20 (24%) in 14 with one, which missed. Its 16 rates of abstraction are off threefold on average, which passed. Its 12 other rates are off twentyfold, and their changes between like cases by 106%, which missed. The worst are its only two of transition metals: Ti(NMe2)4 with NH3 is ten million times too slow, for no known reason, and Fe(CO)4 with H2, which changes spin, 20,000 times too fast. Its 20 activation energies are off by 7 kJ/mol (42%), which missed. In that order CCSD(T), which lacks that Ti case, is off by 6%, 16%, elevenfold, eightfold and 21%. Four more cases have no calculated rate. Nearly all the rates are of silanes and germanes, and none is of Mo, W, Ru, Rh or Ir, nor of an exchange between centres, a silylation, an addition to an oxo or a transfer of O.", "In 47 random cases with a rate, most of them small, a separate search from other random starts gave one over ten times higher in 1 (2%), by 300,000 times, and over ten times lower in 2.", "DFT refines only the potential's lowest saddle for a stage, unless that fails. "], "molecules": {"Ta((CH3)3CN)(N(CH3)2)3": {"spin": "singlet", "reacting_bonds": ["Ta–N 2.00 Å, order 1.06"], "charges_e": ["Ta +0.67"], "dipole_D": 1.52, "symmetry_number": 3}, "Al(CH3)2Cl": {"spin": "singlet", "reacting_bonds": ["Al–Cl 2.11 Å, order 1.14"], "charges_e": ["Al +0.58"], "dipole_D": 2.18, "symmetry_number": 2}, "Ta((CH3)3CN)(N(CH3)2)2Cl": {"spin": "singlet", "reacting_bonds": ["Ta–Cl 2.35 Å, order 1.00"], "charges_e": ["Ta +0.64"], "dipole_D": 2.96, "symmetry_number": 1}, "Al(N(CH3)2)(CH3)2": {"spin": "singlet", "reacting_bonds": ["Al–N 1.78 Å, order 1.14"], "charges_e": ["Al +0.57"], "dipole_D": 0.17, "symmetry_number": 2}}, "reaction_enthalpy_at_298_K_kJ_mol": {"ωB97M-V": -17.5, "PW6B95-D3(BJ)": -18.5, "PBE0-D3(BJ)": -18.8, "r²SCAN-D4": -21.2, "range": "3.7 kJ/mol, 19% of their mean size", "signs": "agree"}, "of_which_zero_point_kJ_mol": 3.1, "reaction_entropy_at_298_K_J_mol_K": -1.4, "ωB97M-V_reaction_free_energy_at_1_bar_kJ_mol": {"100 °C": -17.2, "200 °C": -17.3, "300 °C": -17.4, "400 °C": -17.5}, "paths": [{"whole_spin": "singlet", "tries": 100, "path": "The lowest found. A lower one may exist.", "stages": [{"no_barrier": "On the potential the free reactants can fall together into an intermediate with both the old and the new bonds with no barrier. ωB97X-D3(BJ) single points at 20 places on that approach, from +11 to -186 kJ/mol over those molecules in their lowest spins, show none over 4 kJ/mol, though one between two of them wouldn't show, and that functional and basis tend to bind more than ωB97M-V does."}, {"no_barrier": "On the potential the free products can fall together into an intermediate with both the old and the new bonds with no barrier. ωB97X-D3(BJ) single points at 26 places on that approach, from +7 to -156 kJ/mol over those molecules in their lowest spins, show none over 4 kJ/mol, though one between two of them wouldn't show, and that functional and basis tend to bind more than ωB97M-V does."}], "lowest_complexes_found": [{"what": "the products' complex", "enthalpy_over_the_free_reactants_at_298_K_kJ_mol": {"ωB97M-V": -200.2, "PW6B95-D3(BJ)": -197.6, "PBE0-D3(BJ)": -192.2, "r²SCAN-D4": -190.2, "range": "10.0 kJ/mol, 5% of their mean size", "signs": "agree"}, "entropy_at_298_K_J_mol_K": -236.5, "parting": ["Ta–N 2.25 Å, order 0.54", "Al–Cl 4.82 Å, order 0.00"], "forming": ["Ta–Cl 2.40 Å, order 0.96", "Al–N 1.94 Å, order 0.61"], "other_bonds_between_the_two": ["N–Al 1.95 Å, order 0.58"], "charge_on_the_first_reactants_atoms_e": 0.26}, {"what": "the reactants' complex", "enthalpy_over_the_free_reactants_at_298_K_kJ_mol": {"ωB97M-V": -153.0, "PW6B95-D3(BJ)": -155.5, "PBE0-D3(BJ)": -150.2, "r²SCAN-D4": -151.8, "range": "5.3 kJ/mol, 3% of their mean size", "signs": "agree"}, "entropy_at_298_K_J_mol_K": -211.5, "parting": ["Ta–N 1.98 Å, order 1.20", "Al–Cl 2.28 Å, order 0.65"], "forming": ["Ta–Cl 2.67 Å, order 0.45", "Al–N 4.04 Å, order 0.00"], "other_bonds_between_the_two": ["N–Al 1.91 Å, order 0.72"], "charge_on_the_first_reactants_atoms_e": 0.22}, {"what": "an intermediate with both the old and the new bonds", "enthalpy_over_the_free_reactants_at_298_K_kJ_mol": {"ωB97M-V": -146.3, "PW6B95-D3(BJ)": -144.9, "PBE0-D3(BJ)": -142.7, "r²SCAN-D4": -142.7, "range": "3.6 kJ/mol, 2% of their mean size", "signs": "agree"}, "entropy_at_298_K_J_mol_K": -211.7, "parting": ["Ta–N 2.19 Å, order 0.59", "Al–Cl 2.26 Å, order 0.70"], "forming": ["Ta–Cl 2.65 Å, order 0.41", "Al–N 1.94 Å, order 0.62"], "charge_on_the_first_reactants_atoms_e": 0.12}]}], "rates": {"no_saddle": "The methods enter only by the reaction's free energy, so their agreement says nothing of the rate's error.", "°C": [100, 200, 300, 400], "log10_rate_constant_cm3_per_molecule_and_s": {"hard spheres": [-9.6, -9.5, -9.5, -9.5]}, "ωB97M-V_log10_chance_per_collision": [0.0, 0.0, 0.0, 0.0], "ωB97M-V_limited_at_300_°C_by": "the reactants' meeting, so this is only a ceiling, and the need to line up can make the real rate far lower"}, "doubts": ["Some of these results are doubtful; see the notes after them."], "notes_on_the_results": {"doubts": ["At 100 °C and 1 bar a complex's free energy in ωB97M-V is 96 kJ/mol under both the free reactants' and the products'. So once collisions have cooled it the pair can be held there, and the products may come far more slowly than this rate, which counts only free reactants."]}, "run_times": ["search over shapes, conformers and spins, with the learned potential OrbMol-v2, 2 runs (34 to 42 atoms): 184 to 234 s each on 16 vCPUs (AMD EPYC).", "ωB97X-D3(BJ) relaxations and vibrations, and single points in four functionals, in PySCF (42 atoms): 6,239 s on 32 vCPUs (AMD EPYC).", "search over shapes, conformers and spins, with the learned potential OrbMol-v2, 2 runs (10 to 18 atoms): 28 to 38 s each on 4 vCPUs (AMD EPYC).", "ωB97X-D3(BJ) relaxations and vibrations, and single points in four functionals, in PySCF (10 atoms): 141 s on 4 vCPUs (AMD EPYC).", "ωB97X-D3(BJ) relaxations and vibrations, and single points in four functionals, in PySCF (34 atoms): 4,824 s on 16 vCPUs (AMD EPYC).", "ωB97X-D3(BJ) relaxations and vibrations, and single points in four functionals, in PySCF (18 atoms): 494 s on 8 vCPUs (Intel Xeon).", "search for a reaction's path, with the learned potential OrbMol-v2 (52 atoms): 4,006 s on 16 vCPUs (AMD EPYC).", "ωB97X-D3(BJ) single points along a path, in PySCF, 2 runs (52 atoms): 2,375 to 3,091 s each on 32 vCPUs (AMD EPYC).", "ωB97X-D3(BJ) relaxation of a complex, its vibrations, and single points in four functionals, in PySCF, 3 runs (52 atoms): 23,836 to 28,426 s each on 32 vCPUs (AMD EPYC)."]}